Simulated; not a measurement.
{"series": "Adsorption of single atoms on AlN(10-10), with one NH₂ on each top Al and one H on each top N", "what_changes": "the element", "about": "These values are gathered from the members' own records, and the series may have further members that aren't given here. A pair of members is compared in the methods that have both. The methods disagree on it if two put it in opposite orders, each by more than any stated margin, and it's otherwise too close to tell if one is within that margin. Signs are counted likewise. A percentage is null where the mean size is within the margin. Agreement between methods doesn't show that they're right.", "quantities": [{"quantity": "adsorption energy, in eV", "methods_and_checks": ["Plane-wave PAW DFT, with one adsorbate in a periodic slab's cell. A learned potential proposed the poses, r²SCAN+rVV10 relaxed the best, and the other functionals took its lowest structure, which they relaxed again on metals and left as it was elsewhere, so another form may be lower in them. Each value is for the lowest structure found in which the adsorbate stays whole, counted from the clean slab and the free adsorbate, and is negative for binding. A member that reacted in every start, or in effect in its lowest structure, is missing. Reactions weren't searched for and no barrier was calculated, so a member with no remark on a lower product may be only metastable too. Members can also differ in their cell, as each one's coverage shows, and unlike surfaces in their slab's thickness and in how fully they're ended."], "members": [{"member": "H", "note": "1.1 per nm²; H bonded to the surface's N at 1.03 Å; on a denser k-mesh than usual; this state may have a partly filled band, so its energy may depend more than usual on the coverage; its class is unchecked against measurements; its own record has a doubt", "r²SCAN+rVV10": -0.63, "rev-vdW-DF2": -0.9, "RPBE-D3": -0.6}, {"member": "N", "note": "1.1 per nm²; no bond to the surface; the search also met a lower product of a reaction, at -2.45 eV in r²SCAN+rVV10; its class is unchecked against measurements", "r²SCAN+rVV10": -0.19, "rev-vdW-DF2": -0.23, "RPBE-D3": -0.21, "HSE06-D3": -0.11, "ωB97M-V": -0.12}, {"member": "F", "note": "1.1 per nm²; F bonded to the surface's Al at 1.75 Å, hydrogen-bonded; its class is unchecked against measurements", "r²SCAN+rVV10": -2.66, "rev-vdW-DF2": -2.78, "RPBE-D3": -2.49, "HSE06-D3": -2.27, "ωB97M-V": -2.27}, {"member": "Cl", "note": "1.1 per nm²; hydrogen-bonded; its class is unchecked against measurements", "r²SCAN+rVV10": -1.7, "rev-vdW-DF2": -1.71, "RPBE-D3": -1.69, "HSE06-D3": -1.5, "ωB97M-V": -1.15}], "agreement": {"margin": 0.05, "all methods": {"on_each_member's_sign": {"agree": 4, "disagree": 0}, "on_each_pair's_order": {"agree": 6, "disagree": 0}}, "rev-vdW-DF2 against r²SCAN+rVV10": {"on_each_member's_sign": {"agree": 4, "disagree": 0}, "on_each_pair's_order": {"agree": 6, "disagree": 0}, "mean_difference": -0.11, "mean_absolute_difference_as_percent_of_the_mean_size": 8.5, "mean_absolute_difference_in_changes_between_members_as_percent_of_their_mean_size": 10.1}, "RPBE-D3 against r²SCAN+rVV10": {"on_each_member's_sign": {"agree": 4, "disagree": 0}, "on_each_pair's_order": {"agree": 6, "disagree": 0}, "mean_difference": 0.0475, "mean_absolute_difference_as_percent_of_the_mean_size": 4.4, "mean_absolute_difference_in_changes_between_members_as_percent_of_their_mean_size": 7.0}, "HSE06-D3 against r²SCAN+rVV10": {"on_each_member's_sign": {"agree": 3, "disagree": 0}, "on_each_pair's_order": {"agree": 3, "disagree": 0}, "mean_difference": 0.223, "mean_absolute_difference_as_percent_of_the_mean_size": 14.7, "mean_absolute_difference_in_changes_between_members_as_percent_of_their_mean_size": 12.6}, "ωB97M-V against r²SCAN+rVV10": {"on_each_member's_sign": {"agree": 3, "disagree": 0}, "on_each_pair's_order": {"agree": 3, "disagree": 0}, "mean_difference": 0.337, "mean_absolute_difference_as_percent_of_the_mean_size": 22.2, "mean_absolute_difference_in_changes_between_members_as_percent_of_their_mean_size": 19.4}}}]}